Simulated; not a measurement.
{"material": "Pm-3m TmTl(111) on Fm-3m Li₂S(111)", "family": "metals on semiconductors and insulators", "design": {"substrate": "Li2S", "film": "TmTl", "fit": 1}, "method": "One abrupt interface between two stoichiometric slabs in vacuum, at 0 K, with the film strained to the substrate. Indices are on the axes of each space group's standard setting. Each crystal was relaxed beforehand in r²SCAN+rVV10 in VASP. The learned potential PET-MAD ranked its faces and endings, and with D3 chose the arrangement, and but for magnetic metals and some other magnets set the film's thinning and inner displacements and each slab's far face, which DFT holds as they are. r²SCAN+rVV10 in our DFT code (PAW, 480 eV, dipole correction) relaxed up to 6 Å on each side of the interface, and the same atoms of each slab alone, for up to three pairs of endings. The values are those of the pair with the highest work of separation less the cost of its two cuts, which is the potential's less what the bare slabs gain in DFT. Band edges are those of the unstrained bulk crystals in HSE06, plus any spin–orbit shift from r²SCAN in VASP, lined up by the atoms' potentials in each slab's middle, and followed to the interface along any field there.", "check_against_measurements": {"summary": "The barriers were compared with published measurements on 249 pairs, whatever face was measured and with a pair's two barriers related by its measured gap, and were 0.45 eV off for electrons and 0.53 for holes (root mean square), with the largest misses on wide gaps. Their differences between two substrates under one metal beat predicting none, though for electrons only narrowly without the gaps of over 5 eV, but those between two metals on one substrate didn't: they were 0.44 eV off against 0.38, though 70% of those measured at 0.2 eV or more had the right sign. The works were compared with those of 62 pairs, mostly from liquid drops on ceramics or glass and then raised by 28% (the median by which the solid metals' calculated surface energies exceed their liquids' measured surface tensions), and were 0.76 J/m² too high on average, most of all on nitrides, SiC and diamond, and their differences were worse than predicting none (1.04 against 0.54 J/m²). The dipole is unchecked. Where two metals' barriers were calculated to differ by 0.65 eV or more, the measured difference was typically a third of that, so a ranking of metals is the calculation's, and may not hold in real contacts. The 25 electron barriers that were calculated at 0.6 eV or less, with 1.5 eV or more for holes, were 0.5 eV too low on average. About a fifth of the library was added after this comparison: most of its magnets, ordered alloys and semimetals, every crystal of over 24 atoms, and those with Pr, Nd or a noble gas. Eleven electron barriers with those metals, seven of them Cr's, were then 0.77 eV off, or 0.43 without Cr on BN, which was 2.2 eV too low. Three more were stopped unfinished.", "properties": {"electron barrier": {"bar": "missed, with an error in a change of substrate of 0.63 eV, against a bar of 0.40 and 1.31 for predicting no change", "least_change_taken_as_resolved": "0.65 eV"}, "hole barrier": {"bar": "missed, with an error in a change of substrate of 0.80 eV, against a bar of 0.40 and 1.71 for predicting no change", "least_change_taken_as_resolved": "0.8 eV"}}, "failed": {"a barrier's change between two metals on one substrate": "an error of 0.44 eV, against a bar of 0.40 and 0.38 for predicting no change", "work of separation": "an error in a change of 1.04 J/m², against a bar of 0.45 and 0.54 for predicting no change"}}, "known_limit": "Against measurements of liquid metals on crystals with a gap, this method's works of separation did worse than predicting no change. They are those of ideal, clean faces, and can be many times the measured ones, above all on diamond, SiC and nitrides. Where our DFT code holds a lanthanide's 4f shell in the core, it uses pslibrary's PAW files with an added f projector. That projector was set by agreement with VASP, so a repeat in VASP isn't wholly independent. Our DFT code often warns that a k-mesh, which is shifted off Γ, lacks the crystal's symmetry. For 107 bulk crystals with that warning, the HSE06 gaps were within 0.1 eV of VASP's. Its effect on the slabs is untested.", "warnings": ["The 4f electrons of Tm are held in the core, as for a trivalent atom, by pslibrary's PAW files with an added f projector that was set by agreement with VASP.", "Nothing tests how far the two crystals would react in time, or whether this interface could be grown. Other faces, endings or oxygen contents can give very different values."], "caution": "Some of these results are doubtful; see the notes after them.", "substrate": {"formula": "Li2S", "space_group": "Fm-3m", "lattice_lengths_A": [5.66, 5.66, 5.66], "face": "(111)", "cells_in_the_ending": 1, "outer_planes_before_relaxing": "Li, S at 0.8 Å, Li at 1.6 Å", "on_the_relaxed_bare_face": "each element's outermost atom lies at a depth of 0.0 Å for Li and 0.7 Å for S", "hse06_gap_eV": 4.32, "r2scan_rvv10_gap_without_spin_orbit_coupling_eV": 3.8, "spin_orbit_coupling_included": false, "bare_ionisation_energy_eV": 5.19, "bare_electron_affinity_eV": 0.86}, "film": {"formula": "TmTl", "space_group": "Pm-3m", "lattice_lengths_A": [3.707, 3.707, 3.707], "face": "(111)", "cells_in_the_ending": 1, "outer_planes_before_relaxing": "Tm, Tl at 1.1 Å, Tm at 2.1 Å", "on_the_relaxed_bare_face": "each element's outermost atom lies at a depth of 0.0 Å for Tm and 0.4 Å for Tl", "note": "The lattice lengths are the unstrained crystal's, and the bare levels the strained film's.", "bare_work_function_eV": 3.1}, "fit": "4 cells of TmTl(111) on 7 of Li₂S(111), with [1-10] along [2-31], in 97.1 Å² and 174 atoms; the film is strained by +1.0% and +1.0% in the plane and −0.4% along its normal", "values": {"electron_barrier_eV": 0.37, "hole_barrier_eV": 3.96, "work_of_separation_J_per_m2": 0.83, "shortest_distance_across_A": 2.77, "interface_dipole_eV": 1.87}, "standard_errors": {}, "definitions": {"electron_barrier_eV": "The substrate's conduction edge less the Fermi level.", "hole_barrier_eV": "The Fermi level less the substrate's valence edge.", "work_of_separation_J_per_m2": "The energy to part the interface into two relaxed slabs, with the film still strained.", "shortest_distance_across_A": "The shortest distance between an atom of the substrate and one of the film.", "interface_dipole_eV": "How far joining raises the film's levels against the substrate's, from where a common vacuum level puts them."}, "search": ["the learned potential PET-MAD, with D3's dispersion, relaxed 32 placings of 2 pairs of endings, and has a work of separation of 1.04 J/m² for this one", "Li₂S ends, before relaxing and in one cell of its face, in Li, S at 0.8 Å, Li at 1.6 Å", "TmTl ends, before relaxing and in one cell of its face, in Tm, Tl at 1.1 Å, Tm at 2.1 Å", "the potential has no spin, and was given Y in place of Tm"], "other_endings": ["in the same DFT with TmTl ending in Tl, Tm at 1.1 Å, Tl at 2.1 Å, which ranks 0.38 J/m² behind: electron barrier 1.30 eV, hole barrier 3.03 eV, dipole +2.05 eV and work of separation 0.43 J/m², with a bare work function of 4.20 eV for TmTl and Tm–S nearest across (its joined cell's furthest atom, of Tm, moved 1.08 Å)"], "bonding": "shortest distance across 2.77 Å (Tl–Li, the film's atom first); contacts within 1.17 times their covalent radii and 0.7 Å of both atoms' shortest: Tl–Li 6.2 per nm² at 2.77–3.00 Å, Tm–S 6.2 per nm² at 2.80–2.96 Å, Tm–Li 10.3 per nm² at 3.03–3.57 Å", "structure": {"cell_A": [[-2.001, 10.398, 0.0], [-8.004, -6.932, 0.0], [0.0, 0.0, 44.8]], "symbols": "Li S Li Li S Li Li S Li Li S Li Li S Li Li S Li Li S Li Li S Li Li S Li Li S Li Li S Li Li S Li Li S Li Li S Li Li S Li Li S Li Li S Li Li S Li Li S Li Li S Li Li S Li Li S Li Li S Li Li S Li Li S Li Li S Li Li S Li Li S Li Li S Li Li S Li Li S Li Li S Li Li S Li Li S Li Li S Li Li S Li Li S Li Li S Li Li S Li Li S Li Li S Li Li S Li Tl Tm Tl Tm Tl Tm Tl Tm Tl Tm Tl Tm Tl Tm Tl Tm Tl Tm Tl Tm Tl Tm Tl Tm Tl Tm Tl Tm Tl Tm Tl Tm Tl Tm Tl Tm Tl Tm Tl Tm Tl Tm Tl Tm Tl Tm Tl Tm", "substrate_atoms": 126, "positions_from_the_learned_potential_A": [[-4.0, 6.93, 6.61], [-4.0, -2.31, 7.27], [-6.0, -1.15, 8.12], [-4.0, -2.31, 9.73], [-6.0, -1.16, 10.56], [-4.0, 6.93, 11.36], [-6.0, -1.16, 12.99], [-4.0, 6.93, 13.81], [-4.0, -2.31, 14.63], [-4.0, 6.93, 16.26], [-4.0, -2.31, 17.08], [-6.0, -1.16, 17.89], [-4.0, -2.31, 19.53], [-6.03, -1.15, 20.43], [-4.05, 6.95, 21.19], [-5.92, -0.94, 22.84], [-6.14, -3.32, 23.53], [-4.3, -2.09, 24.51], [-4.0, 0.0, 6.61], [-6.0, 1.16, 7.27], [-8.0, 2.31, 8.12], [-6.0, 1.15, 9.73], [-8.0, 2.31, 10.56], [-4.0, -0.0, 11.36], [-8.0, 2.31, 12.99], [-4.0, -0.0, 13.81], [-6.0, 1.16, 14.63], [-4.0, -0.0, 16.26], [-6.0, 1.16, 17.08], [-8.0, 2.31, 17.89], [-6.0, 1.16, 19.53], [-8.03, 2.32, 20.35], [-3.97, 0.03, 21.19], [-7.97, 2.29, 22.76], [-8.07, -0.19, 23.53], [-6.39, 1.3, 24.65], [-10.0, 3.47, 6.61], [-2.0, 1.16, 7.27], [-4.0, 2.31, 8.12], [-2.0, 1.15, 9.73], [-4.0, 2.31, 10.56], [-0.0, -0.0, 11.36], [-4.0, 2.31, 12.99], [-0.0, -0.0, 13.81], [-2.0, 1.16, 14.63], [-0.0, -0.0, 16.26], [-2.0, 1.16, 17.08], [-4.0, 2.31, 17.89], [-2.0, 1.16, 19.53], [-4.0, 2.29, 20.35], [-2.0, 10.35, 21.19], [-4.01, 2.35, 22.75], [-3.94, 0.21, 23.85], [-1.67, 1.3, 24.51], [-2.0, 3.47, 6.61], [-4.0, 4.62, 7.27], [-6.0, 5.78, 8.12], [-4.0, 4.62, 9.73], [-6.0, 5.78, 10.56], [-2.0, 3.47, 11.36], [-6.0, 5.78, 12.99], [-2.0, 3.47, 13.81], [-4.0, 4.62, 14.63], [-2.0, 3.47, 16.26], [-4.0, 4.62, 17.08], [-6.0, 5.78, 17.89], [-4.0, 4.62, 19.53], [-5.98, 5.79, 20.35], [-2.06, 3.4, 21.09], [-6.04, 5.74, 22.76], [-6.01, 3.46, 23.47], [-3.92, 4.15, 24.69], [-6.0, 3.47, 6.61], [-8.0, 4.62, 7.27], [-8.0, -4.62, 8.12], [-8.0, 4.62, 9.73], [-8.0, -4.62, 10.56], [-6.0, 3.47, 11.36], [-8.0, -4.62, 12.99], [-6.0, 3.47, 13.81], [-8.0, 4.62, 14.63], [-6.0, 3.47, 16.26], [-8.0, 4.62, 17.08], [-8.0, -4.62, 17.89], [-8.0, 4.62, 19.53], [-7.99, -4.6, 20.43], [-6.01, 3.47, 21.1], [-7.86, -4.81, 22.83], [-9.86, 3.3, 23.85], [-7.7, 4.88, 24.65], [-6.0, -3.46, 6.61], [-8.0, -2.31, 7.27], [-2.0, 5.78, 8.12], [-8.0, -2.31, 9.73], [-2.0, 5.78, 10.56], [-6.0, -3.47, 11.36], [-2.0, 5.78, 12.99], [-6.0, -3.47, 13.81], [-8.0, -2.31, 14.63], [-6.0, -3.47, 16.26], [-8.0, -2.31, 17.08], [-2.0, 5.78, 17.89], [-8.0, -2.31, 19.53], [-1.99, 5.75, 20.43], [-5.92, -3.48, 21.1], [-2.26, 5.74, 22.84], [-1.82, 3.5, 23.53], [-8.02, -2.31, 22.25], [-8.0, 0.0, 6.61], [-2.0, 8.09, 7.27], [-2.0, -1.15, 8.12], [-2.0, 8.09, 9.73], [-2.0, -1.16, 10.56], [-8.0, 0.0, 11.36], [-2.0, -1.16, 12.99], [-8.0, -0.0, 13.81], [-2.0, 8.09, 14.63], [-8.0, -0.0, 16.26], [-2.0, 8.09, 17.08], [-2.0, -1.16, 17.89], [-2.0, 8.09, 19.53], [-2.0, -1.16, 20.48], [-8.04, 0.08, 21.1], [-2.0, -1.16, 23.0], [-4.23, 6.89, 23.84], [-2.05, 7.71, 24.51], [-2.0, -1.18, 38.19], [-2.01, 6.9, 37.23], [-5.01, 6.32, 36.35], [-2.01, -1.19, 35.0], [-2.0, 6.9, 33.95], [-5.0, 6.32, 32.82], [-2.0, -1.19, 31.76], [-1.95, 6.83, 30.59], [-5.05, 6.28, 29.65], [-2.01, -1.2, 28.65], [-1.86, 6.78, 27.2], [-4.85, 6.52, 26.51], [-3.0, 4.02, 38.19], [-1.0, 1.7, 37.23], [-4.01, 1.12, 36.35], [-3.01, 4.01, 35.0], [-1.0, 1.7, 33.95], [-4.0, 1.12, 32.82], [-3.0, 4.01, 31.76], [-0.98, 1.78, 30.58], [-4.02, 1.18, 29.65], [-3.14, 4.02, 28.34], [-0.97, 1.93, 27.21], [-3.92, 0.88, 26.53], [-6.0, -4.65, 38.19], [-6.01, 3.44, 37.23], [-9.01, 2.86, 36.35], [-6.01, -4.65, 35.0], [-6.0, 3.44, 33.95], [-9.01, 2.86, 32.82], [-6.0, -4.65, 31.76], [-6.01, 3.43, 30.67], [-8.96, 2.85, 29.64], [-5.94, -4.75, 28.34], [-6.01, 3.43, 26.85], [-9.28, 2.93, 26.53], [-7.0, 0.55, 38.19], [-5.01, -1.76, 37.23], [-8.01, -2.34, 36.35], [-7.01, 0.55, 35.0], [-5.0, -1.76, 33.95], [-8.01, -2.34, 32.82], [-7.0, 0.55, 31.76], [-5.09, -1.78, 30.59], [-8.01, -2.34, 29.22], [-6.96, 0.65, 28.34], [-5.21, -1.83, 27.21], [-8.01, -2.32, 25.5]], "relaxed_positions_A": [[-4.0, 6.93, 6.61], [-4.0, -2.31, 7.27], [-6.0, -1.15, 8.12], [-4.0, -2.31, 9.73], [-6.0, -1.16, 10.56], [-4.0, 6.93, 11.36], [-6.0, -1.16, 12.99], [-4.0, 6.93, 13.81], [-4.0, -2.31, 14.63], [-4.0, 6.93, 16.26], [-4.0, -2.31, 17.08], [-6.0, -1.16, 17.89], [-4.0, -2.31, 19.53], [-6.02, -1.14, 20.4], [-4.06, 6.97, 21.25], [-5.91, -0.91, 22.9], [-6.13, -3.31, 23.54], [-4.28, -2.07, 24.55], [-4.0, 0.0, 6.61], [-6.0, 1.16, 7.27], [-8.0, 2.31, 8.12], [-6.0, 1.15, 9.73], [-8.0, 2.31, 10.56], [-4.0, 0.0, 11.36], [-8.0, 2.31, 12.99], [-4.0, 0.0, 13.81], [-6.0, 1.16, 14.63], [-4.0, 0.0, 16.26], [-6.0, 1.16, 17.08], [-8.0, 2.31, 17.89], [-6.0, 1.16, 19.53], [-8.02, 2.31, 20.32], [-3.95, 0.03, 21.25], [-7.95, 2.29, 22.8], [-8.08, -0.19, 23.54], [-6.46, 1.31, 24.78], [-10.0, 3.47, 6.61], [-2.0, 1.16, 7.27], [-4.0, 2.31, 8.12], [-2.0, 1.15, 9.73], [-4.0, 2.31, 10.56], [0.0, 0.0, 11.36], [-4.0, 2.31, 12.99], [0.0, 0.0, 13.81], [-2.0, 1.16, 14.63], [0.0, 0.0, 16.26], [-2.0, 1.16, 17.08], [-4.0, 2.31, 17.89], [-2.0, 1.16, 19.53], [-4.0, 2.29, 20.32], [-2.0, 10.33, 21.25], [-4.02, 2.36, 22.79], [-3.92, 0.21, 23.81], [-1.66, 1.27, 24.55], [-2.0, 3.47, 6.61], [-4.0, 4.62, 7.27], [-6.0, 5.78, 8.12], [-4.0, 4.62, 9.73], [-6.0, 5.78, 10.56], [-2.0, 3.47, 11.36], [-6.0, 5.78, 12.99], [-2.0, 3.47, 13.81], [-4.0, 4.62, 14.63], [-2.0, 3.47, 16.26], [-4.0, 4.62, 17.08], [-6.0, 5.78, 17.89], [-4.0, 4.62, 19.53], [-5.99, 5.79, 20.32], [-2.04, 3.39, 21.13], [-6.04, 5.73, 22.8], [-6.0, 3.46, 23.46], [-3.89, 4.07, 24.82], [-6.0, 3.47, 6.61], [-8.0, 4.62, 7.27], [-8.0, -4.62, 8.12], [-8.0, 4.62, 9.73], [-8.0, -4.62, 10.56], [-6.0, 3.47, 11.36], [-8.0, -4.62, 12.99], [-6.0, 3.47, 13.81], [-8.0, 4.62, 14.63], [-6.0, 3.47, 16.26], [-8.0, 4.62, 17.08], [-8.0, -4.62, 17.89], [-8.0, 4.62, 19.53], [-7.98, -4.61, 20.4], [-6.0, 3.47, 21.12], [-7.84, -4.83, 22.9], [-9.87, 3.28, 23.81], [-7.64, 4.93, 24.78], [-6.0, -3.46, 6.61], [-8.0, -2.31, 7.27], [-2.0, 5.78, 8.12], [-8.0, -2.31, 9.73], [-2.0, 5.78, 10.56], [-6.0, -3.47, 11.36], [-2.0, 5.78, 12.99], [-6.0, -3.47, 13.81], [-8.0, -2.31, 14.63], [-6.0, -3.47, 16.26], [-8.0, -2.31, 17.08], [-2.0, 5.78, 17.89], [-8.0, -2.31, 19.53], [-2.0, 5.75, 20.4], [-5.92, -3.47, 21.14], [-2.27, 5.72, 22.9], [-1.8, 3.49, 23.53], [-8.01, -2.31, 22.38], [-8.0, 0.0, 6.61], [-2.0, 8.09, 7.27], [-2.0, -1.15, 8.12], [-2.0, 8.09, 9.73], [-2.0, -1.16, 10.56], [-8.0, 0.0, 11.36], [-2.0, -1.16, 12.99], [-8.0, 0.0, 13.81], [-2.0, 8.09, 14.63], [-8.0, 0.0, 16.26], [-2.0, 8.09, 17.08], [-2.0, -1.16, 17.89], [-2.0, 8.09, 19.53], [-2.0, -1.15, 20.42], [-8.05, 0.07, 21.14], [-2.0, -1.15, 23.09], [-4.23, 6.91, 23.8], [-2.07, 7.72, 24.55], [-2.01, -1.16, 38.02], [-2.01, 6.92, 37.06], [-5.01, 6.34, 36.18], [-2.01, -1.17, 34.83], [-2.0, 6.92, 33.78], [-5.01, 6.34, 32.66], [-2.01, -1.17, 31.59], [-1.99, 6.87, 30.5], [-5.06, 6.25, 29.54], [-2.01, -1.2, 28.59], [-1.82, 6.79, 27.15], [-4.79, 6.56, 26.52], [-3.01, 4.03, 38.02], [-1.01, 1.72, 37.06], [-4.01, 1.14, 36.18], [-3.01, 4.03, 34.83], [-1.0, 1.72, 33.78], [-4.01, 1.14, 32.66], [-3.01, 4.03, 31.59], [-0.99, 1.74, 30.47], [-4.05, 1.22, 29.55], [-3.09, 4.03, 28.24], [-1.0, 1.97, 27.15], [-3.91, 0.83, 26.54], [-6.01, -4.63, 38.02], [-6.01, 3.45, 37.06], [-9.02, 2.88, 36.18], [-6.01, -4.63, 34.83], [-6.01, 3.46, 33.78], [-9.01, 2.88, 32.66], [-6.01, -4.63, 31.59], [-6.01, 3.43, 30.54], [-8.91, 2.87, 29.54], [-5.98, -4.71, 28.24], [-6.02, 3.44, 26.81], [-9.33, 2.95, 26.54], [-7.01, 0.57, 38.02], [-5.01, -1.74, 37.06], [-8.02, -2.32, 36.18], [-7.01, 0.56, 34.83], [-5.01, -1.74, 33.78], [-8.01, -2.32, 32.66], [-7.01, 0.56, 31.59], [-5.06, -1.76, 30.49], [-8.02, -2.33, 29.31], [-6.98, 0.6, 28.24], [-5.21, -1.87, 27.16], [-8.01, -2.32, 25.59]], "largest_force_eV_per_A": 0.033}, "notes_on_the_results": {"warnings": ["The joined cell has rearranged, moving an atom of Li in Li₂S by 2.1 Å, and another search could end elsewhere."]}, "run_times": ["structure search with the learned potential PET-MAD and D3 (174 atoms): 277 s on 16 vCPUs (AMD EPYC).", "r²SCAN+rVV10 potentials and edges of a bulk crystal in our DFT code (3 atoms): 6 s on 16 vCPUs (AMD EPYC).", "HSE06 band edges of a bulk crystal in our DFT code (3 atoms): 5 s on 16 vCPUs (AMD EPYC).", "r²SCAN+rVV10 relaxation of a slab in our DFT code, 5 runs (48 to 174 atoms): 67 to 501 s each on 16 vCPUs (AMD EPYC, Intel Xeon).", "r²SCAN+rVV10 single point of a slab in our DFT code, 5 runs (48 to 174 atoms): 79 to 517 s each on 16 vCPUs (Intel Xeon)."]}